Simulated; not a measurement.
{"series": "Adsorption of NHx on hydroxylated anatase TiO₂(001), with 4.7 terminal OH per nm²", "what_changes": "the number of H", "about": "These values are gathered from the members' own records, and the series may have further members that aren't given here. A pair of members is compared in the methods that have both. The methods disagree on it if two put it in opposite orders, each by more than any stated margin, and it's otherwise too close to tell if one is within that margin. Signs are counted likewise. A percentage is null where the mean size is within the margin. Agreement between methods doesn't show that they're right.", "quantities": [{"quantity": "adsorption energy, in eV", "methods_and_checks": ["Plane-wave PAW DFT, with one adsorbate in a periodic slab's cell. A learned potential proposed the poses, r²SCAN+rVV10 relaxed the best, and the other functionals took its lowest structure, which they relaxed again on metals and left as it was elsewhere, so another form may be lower in them. Each value is for the lowest structure found in which the adsorbate stays whole, counted from the clean slab and the free adsorbate, and is negative for binding. A member that reacted in every start, or in effect in its lowest structure, is missing. Reactions weren't searched for and no barrier was calculated, so a member with no remark on a lower product may be only metastable too. Members can also differ in their cell, as each one's coverage shows, and unlike surfaces in their slab's thickness and in how fully they're ended."], "members": [{"member": "N", "note": "0.8 per nm²; N bonded to the surface's Ti at 1.95 Å, with 1 Ti–O bond of the slab opened, reaching below the outermost atoms; the search also met a lower product of a reaction, at -2.01 eV in r²SCAN+rVV10; its class is unchecked against measurements", "r²SCAN+rVV10": -1.39, "rev-vdW-DF2": -1.8, "RPBE-D3": -1.59, "HSE06-D3": -1.38, "ωB97M-V": -1.12}, {"member": "NH", "note": "0.8 per nm²; N bonded to the surface's Ti at 1.98 Å, hydrogen-bonded; the search also met a lower product of a reaction, at -2.13 eV in r²SCAN+rVV10; its class is unchecked against measurements", "r²SCAN+rVV10": -1.62, "rev-vdW-DF2": -1.89, "RPBE-D3": -1.65, "HSE06-D3": -1.62, "ωB97M-V": -1.57}, {"member": "NH2", "note": "0.8 per nm²; N bonded to the surface's Ti at 2.23 Å; its class is unchecked against measurements", "r²SCAN+rVV10": -0.69, "rev-vdW-DF2": -0.62, "RPBE-D3": -0.51, "HSE06-D3": -0.62, "ωB97M-V": -0.64}, {"member": "NH3", "note": "0.8 per nm²; N bonded to the surface's Ti at 2.27 Å; the search also met a lower product of a reaction, at -0.97 eV in r²SCAN+rVV10; its class is unchecked against measurements", "r²SCAN+rVV10": -0.87, "rev-vdW-DF2": -0.74, "RPBE-D3": -0.72, "HSE06-D3": -0.84, "ωB97M-V": -0.84}], "agreement": {"margin": 0.05, "all methods": {"on_each_member's_sign": {"agree": 4, "disagree": 0}, "on_each_pair's_order": {"agree": 6, "disagree": 0}}, "rev-vdW-DF2 against r²SCAN+rVV10": {"on_each_member's_sign": {"agree": 4, "disagree": 0}, "on_each_pair's_order": {"agree": 6, "disagree": 0}, "mean_difference": -0.12, "mean_absolute_difference_as_percent_of_the_mean_size": 19.3, "mean_absolute_difference_in_changes_between_members_as_percent_of_their_mean_size": 59.2}, "RPBE-D3 against r²SCAN+rVV10": {"on_each_member's_sign": {"agree": 4, "disagree": 0}, "on_each_pair's_order": {"agree": 6, "disagree": 0}, "mean_difference": 0.025, "mean_absolute_difference_as_percent_of_the_mean_size": 12.3, "mean_absolute_difference_in_changes_between_members_as_percent_of_their_mean_size": 39.9}, "HSE06-D3 against r²SCAN+rVV10": {"on_each_member's_sign": {"agree": 4, "disagree": 0}, "on_each_pair's_order": {"agree": 6, "disagree": 0}, "mean_difference": 0.0275, "mean_absolute_difference_as_percent_of_the_mean_size": 2.4, "mean_absolute_difference_in_changes_between_members_as_percent_of_their_mean_size": 6.9}, "ωB97M-V against r²SCAN+rVV10": {"on_each_member's_sign": {"agree": 4, "disagree": 0}, "on_each_pair's_order": {"agree": 6, "disagree": 0}, "mean_difference": 0.1, "mean_absolute_difference_as_percent_of_the_mean_size": 8.8, "mean_absolute_difference_in_changes_between_members_as_percent_of_their_mean_size": 21.8}}}]}